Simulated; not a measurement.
{"property": "segregation of a dopant, solute or vacancy to a planar fault", "host": "Ru", "host_structure": "hcp", "fault": "top of the slip by 1/3[1 -1 0 0] on (0 0 0 1)", "guest": "Pd on a site of Ru", "series": ["Guests on sites of Ru at the top of the slip by 1/3[1 -1 0 0] on (0 0 0 1) in hcp Ru"], "definition": "A segregation energy is that of the cell with the guest at a site, less that with it at the reference, 9.7 Å from the fault's middle. A negative one means that the fault binds the guest. The crystal has slipped by 0.56 of the vector, where its energy is highest, so a negative one lowers the barrier to slip.", "method": "r²SCAN, with plane waves and PAW, in a fixed periodic cell of 120 sites, in which the faults lie 21 Å apart and the guest 9.4 Å from its images. The learned potential PET-MAD, which knows no charge, relaxed 15 starts, with the guest or its neighbours pushed off each site. r²SCAN relaxed every atom, from each ideal site, keeping each start's symmetry, with each atomic plane's centre held sideways. The plane waves faded out smoothly about a cutoff of 450 eV, with Gaussian smearing of 0.2 eV, and energies are taken to zero width. It was relaxed on 4×4×1 k-points, and its energy is on 7×7×2. The DFT code's search for lower electronic states ran on each final structure, on the coarser mesh, and included magnetic ones. PBEsol and RPBE repeated the main sites as single points on r²SCAN's structures, at 360 and 360 eV. The structures were scaled by 0.996 for PBEsol and 1.011 for RPBE, which brings the pure host to that functional's own volume. There is no spin–orbit coupling, and no vibration or temperature. Neighbours are listed out to 3.22 Å, or to 1.22 times the nearest one's distance if that is more.", "known_errors": "These segregation energies haven't been checked against measurements. Wider or longer cells, or denser k-meshes, moved the energies of ten substitutional solutes in nonmagnetic elemental metals by 0.005 eV (5%) on average, and at most by 0.02. Larger cells weren't tried in compounds. A search with three times the starts and no symmetry changed one of 13 cases drawn at random, none of them an interstitial, by over 0.01 eV. That was Ni in TiN, by 0.06, which can leave its site in several directions. A metal's expansion is an estimate, corrected by the finer mesh's stress and a guessed stiffness, and can differ by 0.05 Å from its relaxed structure's.", "doubts": ["Some of these results are doubtful; see the notes after them."], "segregation_energy_on_the_site_nearest_the_fault's_middle_eV": {"r2SCAN": -0.47, "PBEsol": -0.44, "RPBE": -0.437}, "agreement": "The methods agree on the sign. They span 0.033, or 7% of their mean size.", "sites": [{"height_ang": -1.15, "segregation_energy_eV": {"r2SCAN": -0.47, "PBEsol": -0.44, "RPBE": -0.437}, "r2SCAN": {"without_the_guest": {"neighbours_ang": "3 Ru at 2.618, 2 Ru at 2.673, 6 Ru at 2.704, 1 Ru at 3.219", "bader_charge_e": -0.02}, "neighbours_ang": "2 Ru at 2.667, 2 Ru at 2.677, 1 Ru at 2.695, 2 Ru at 2.737, 2 Ru at 2.744, 2 Ru at 2.766, 1 Ru at 3.166", "move_off_the_site_ang": 0.05, "bader_charge_e": -0.29, "segregation_on_the_coarser_mesh_eV": -0.441}}, {"height_ang": -3.25, "segregation_energy_eV": {"r2SCAN": 0.074, "PBEsol": 0.076, "RPBE": 0.072}, "r2SCAN": {"without_the_guest": {"neighbours_ang": "3 Ru at 2.618, 3 Ru at 2.633, 6 Ru at 2.704", "bader_charge_e": 0.02}, "neighbours_ang": "1 Ru at 2.658, 2 Ru at 2.674, 2 Ru at 2.679, 1 Ru at 2.684, 4 Ru at 2.715, 2 Ru at 2.725", "move_off_the_site_ang": 0.01, "bader_charge_e": -0.27, "segregation_on_the_coarser_mesh_eV": 0.089}}, {"height_ang": -5.37, "segregation_energy_eV": {"r2SCAN": -0.006}, "r2SCAN": {"without_the_guest": {"neighbours_ang": "3 Ru at 2.633, 3 Ru at 2.654, 6 Ru at 2.704", "bader_charge_e": 0.0}, "neighbours_ang": "3 Ru at 2.668, 3 Ru at 2.678, 6 Ru at 2.726", "move_off_the_site_ang": 0.01, "bader_charge_e": -0.28, "segregation_on_the_coarser_mesh_eV": 0.021}}, {"height_ang": -7.52, "segregation_energy_eV": {"r2SCAN": -0.086}, "r2SCAN": {"without_the_guest": {"neighbours_ang": "3 Ru at 2.643, 3 Ru at 2.654, 6 Ru at 2.704", "bader_charge_e": -0.01}, "neighbours_ang": "4 Ru at 2.679, 2 Ru at 2.683, 6 Ru at 2.726", "move_off_the_site_ang": 0.0, "bader_charge_e": -0.28, "segregation_on_the_coarser_mesh_eV": -0.081}}, {"height_ang": 9.65, "role": "the reference", "stands_at_eV": 0.0, "r2SCAN": {"without_the_guest": {"neighbours_ang": "3 Ru at 2.636, 3 Ru at 2.643, 6 Ru at 2.704", "bader_charge_e": 0.0}, "neighbours_ang": "6 Ru at 2.675, 6 Ru at 2.723", "move_off_the_site_ang": 0.0, "bader_charge_e": -0.28}}], "change_in_the_fault's_energy_for_each_percent_of_those_sites_mJ_per_m2": {"about": "It's an estimate for dilute guests spread at random, with no segregation. One part sums the energies on the 6 atomic planes of Ru nearest the fault, and is uncertain by about 13.1, from the reference alone. The other is from the fault's own stress, as each per cent changes the lattice by +0.027%, taken as alike along all axes.", "r2SCAN": -20.1, "its_parts": {"from_the_sites": -20.3, "from_the_lattice": 0.2}}, "relaxation_volume_at_the_reference_from_the_cell's_pressure_r2SCAN_ang3": 1.1, "clean_fault_r2SCAN": {"energy_mJ_per_m2": 1026, "expansion_along_the_normal_ang": 0.11, "volume_for_each_site_ang3": 13.57}, "perfect_crystal_r2SCAN": {"space_group": "P6_3/mmc (194)", "unstrained_cell_to_which_the_indices_refer": {"a_ang": 2.704, "b_ang": 2.704, "c_ang": 4.263, "alpha": 90.0, "beta": 90.0, "gamma": 120.0}, "bulk_modulus_at_fixed_shape_and_sites_GPa": 338}, "structures_r2SCAN": {"about": "The atoms are those nearest the guest, in Å from it, with z along the fault's normal.", "cell_ang": [[8.113, -4.684, 0.0], [0.0, 9.368, 0.0], [0.0, 0.874, 21.427]], "at_a_height_of_-1.15_ang": ["Pd 0.000 0.000 0.000", "Ru -1.369 0.113 2.286", "Ru 1.369 0.113 2.286", "Ru -1.359 -0.770 -2.173", "Ru 1.359 -0.770 -2.173", "Ru 0.000 1.585 -2.180", "Ru -1.377 -2.365 -0.047", "Ru 1.377 -2.365 -0.047", "Ru 2.743 0.005 -0.048", "Ru -2.743 0.005 -0.048", "Ru 1.367 2.404 -0.041", "Ru -1.367 2.404 -0.041", "Ru 0.000 -2.232 2.245", "Ru 0.000 2.429 2.241", "Ru 0.000 -3.102 -2.163", "Ru 2.692 1.568 -2.147", "Ru -2.692 1.568 -2.147", "Ru -2.703 -2.227 2.256", "Ru 2.703 -2.227 2.256", "Ru 0.000 0.014 -4.275", "Ru 2.705 2.438 2.252", "Ru -2.705 2.438 2.252", "Ru 0.000 0.889 4.362", "Ru -2.708 -3.111 -2.168", "Ru 2.708 -3.111 -2.168", "Ru 4.056 -0.770 -2.164", "Ru -4.056 -0.770 -2.164", "Ru 0.000 -4.663 -0.069", "Ru -1.353 3.919 -2.167", "Ru -4.056 -2.332 -0.054"], "at_the_reference": ["Pd 0.000 0.000 0.000", "Ru 0.000 -1.571 2.163", "Ru 1.361 0.787 2.163", "Ru -1.361 0.787 2.163", "Ru 0.000 -1.574 -2.164", "Ru 1.363 0.787 -2.164", "Ru -1.363 0.787 -2.164", "Ru -1.357 -2.359 0.006", "Ru 1.357 -2.359 0.006", "Ru 1.365 2.357 0.004", "Ru 2.723 0.005 0.005", "Ru -2.723 0.005 0.005", "Ru -1.365 2.357 0.004", "Ru -2.701 -1.558 -2.124", "Ru -2.701 -1.558 2.125", "Ru 2.701 -1.558 -2.124", "Ru 2.701 -1.558 2.125", "Ru 0.000 3.119 2.125", "Ru 0.000 3.120 -2.125", "Ru 0.000 0.000 4.262", "Ru 0.000 0.000 -4.275", "Ru -1.353 -3.905 -2.131", "Ru 1.353 -3.905 -2.131", "Ru -2.706 3.125 -2.131", "Ru 2.706 3.126 2.132", "Ru 1.354 -3.907 2.132", "Ru -2.706 3.126 2.132", "Ru 0.000 -4.683 0.005", "Ru 4.056 2.342 0.005", "Ru -4.056 2.342 0.005"]}, "notes_on_the_results": {"doubts": ["The two farthest sites differ by 0.086 eV, or 18% of the largest energy near the fault, so the reference is that uncertain."]}, "run_times": ["r²SCAN relaxation of the perfect crystal, in the DFT code (2 atoms): 19 s on 8 vCPUs (AMD EPYC).", "r²SCAN single points of the perfect crystal, in the DFT code (10 atoms): 38 s on 8 vCPUs (AMD EPYC).", "r²SCAN relaxations and single points along a slip, in the DFT code, 2 runs (10 atoms): 110 to 1,107 s each on 16 vCPUs (AMD EPYC).", "a search of a guest's sites and forms on the learned potential PET-MAD (120 atoms): 76 s on 16 vCPUs (AMD EPYC).", "r²SCAN runs of the wide cell without a guest, in the DFT code, 2 runs (120 atoms): 184 to 1,197 s each on 16 vCPUs (AMD EPYC).", "r²SCAN relaxation and single point of a guest at one site, in the DFT code, 5 runs (120 atoms): 2,146 to 2,821 s each on 16 vCPUs (AMD EPYC).", "PBEsol search for the perfect crystal's volume, in the DFT code (2 atoms): 7 s on 8 vCPUs (AMD EPYC).", "PBEsol single points on r²SCAN's structures, in the DFT code, 3 runs (120 atoms): 906 to 1,018 s each on 16 vCPUs (AMD EPYC).", "RPBE search for the perfect crystal's volume, in the DFT code (2 atoms): 9 s on 8 vCPUs (AMD EPYC).", "RPBE single points on r²SCAN's structures, in the DFT code, 3 runs (120 atoms): 826 to 1,093 s each on 16 vCPUs (AMD EPYC)."]}